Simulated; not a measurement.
{"property": "how strain changes a point defect's energies", "host": "α-quartz", "formula": "SiO2", "defect": "Hf on a site of Si paired with an interstitial F", "symbol": "Hf_Si–F_i", "method": "Plane-wave PAW DFT, in a supercell of 144 sites with one k-point away from Γ, Gaussian smearing of 0.01 eV and no symmetry, at 0 K and without vibrations, dispersion or spin–orbit coupling. Each charge starts from its own lowest site, structure and spin, which a search of many sites, rebonded shapes and random moves had found in r²SCAN and HSE06, without strain and with an older build. HSE06 relaxed the atoms to 0.005 eV/Å without strain, and to 0.01 at each strain of the series. DD-r²SCAN and r²SCAN each moved the atoms again, without strain. Each method has its own lattice and elastic constants, and its cutoff's middle is 510 eV in HSE06, 570 eV in DD-r²SCAN and 570 eV in r²SCAN. DD-r²SCAN is a dielectric-dependent global hybrid on r²SCAN, whose 41.7% of exact exchange is the inverse of r²SCAN's optical permittivity. G₀W₀ gives only the slope of the host's gap, on r²SCAN's orbitals and lattice and among 4×4×2 k-points, and warned that its gap or screening isn't converged. Each relaxed cell was searched for lower electronic states. A strained one starts from the unstrained structure and magnetic order, so another form may come lower under strain. Dipoles come from the stress less the perfect supercell's, averaged over the defect's own symmetry. Charged formation energies have Kumagai and Oba's correction, with r²SCAN's static permittivity and its slope in the strain. Their dipoles take the band edge's own slope, in place of the program's estimated offset.", "known_error": "Against measurements, and as a share of their mean size, HSE06 missed the volumes of 12 dopants in Si, Ge, GaAs and diamond by 20% on average, the pressure shifts of 16 levels in Si, Ge, GaAs and InP by 19%, and the traceless dipoles of 6 defects in Si and diamond by 26%, with every clear sign right. Most of those levels' shifts are largely the band's own. No other host was checked, and so no oxide or nitride.", "definitions": "Strain and stress are positive in tension. The conventional cell's a lies along x and its b in the plane of x and y, and tensors are listed as xx, yy, zz, yz, xz and xy. The elastic dipole is minus the formation energy's slope in the strain, with the atoms' chemical potentials fixed. The relaxation volume is that energy's slope in the pressure, where 1 Å³ is 6.24 meV/GPa. It's the crystal's change of volume at a fixed number of sites. An atom's listed neighbours are only its nearest, and may leave out bonds that are over about a tenth longer. A charged defect's values depend on where its electrons go, and have the Fermi level tied to the valence band's top unless they name the conduction band. Where a strain splits either edge, dipoles and slopes take its mean, while the series takes the highest valence state and the lowest conduction one. Under biaxial strain the crystal is a film on the named plane with a free face, and under uniaxial stress a bar along the named direction with free sides, both by linear elasticity. Slopes are for the printed orientation under each equivalent plane or direction. The series takes at each sign the one that lowers the energy most, as if the defect could turn. The values hold only for the printed form and its copies under the host's symmetry. Any form on an unlike site or along an unlike bond wasn't strained, though it can lie close in energy and have slopes of the other sign.", "notes": ["In this host relaxation volumes, and the slopes that follow from them, can depend on the supercell's size. In r²SCAN a larger supercell changed 5 of 14 tested states' relaxation volumes in this host by 12 to 26%.", "A charged state's volume from the pressure series' energies is rough in this host. A level that involves a strongly relaxed state can depend on the cell. ", "By the search it can also take the charge 0 and +1, at which it wasn't strained.", "The series has no value for the charge -1 at a volume change of +1.5%, a biaxial strain of +1%, a biaxial strain of +2% and a uniaxial strain of +1%, since the whole supercell distorted, so the strained host may not be stable around it."], "host_crystal": {"space_group": "P3_221", "a_b_c_Å": {"HSE06": [4.982, 4.982, 5.467], "DD-r²SCAN": [4.904, 4.904, 5.392], "r²SCAN": [4.919, 4.919, 5.416]}, "volume_per_atom_Å3": {"HSE06": 13.06, "DD-r²SCAN": 12.48, "r²SCAN": 12.61}, "bulk_modulus_GPa": {"HSE06": 32, "DD-r²SCAN": 36, "r²SCAN": 38}, "elastic_constants_in_HSE06_GPa": {"C11": 87, "C12": -3, "C13": 7, "C14": 20, "C24": -20, "C33": 94, "C44": 55, "C56": 20, "C66": 45}, "band_gap_eV": {"HSE06": 7.7, "DD-r²SCAN": 10.63, "r²SCAN": 6.61}, "gap_under_pressure_meV_per_GPa": {"HSE06": 105.0, "DD-r²SCAN": 129.0, "r²SCAN": 93.1, "G₀W₀": 77.2}, "dipole_to_add_per_unit_charge_for_the_conduction_band_in_HSE06_eV": [3.5, 3.5, 3.0, 0.0, 0.0, 0.0]}, "states": [{"charge": -1, "net_spin_μB": 0, "structure_in_HSE06": {"point_group_within_0.1_Å": "1", "in_words": "One Hf has 4 O at 1.95 to 2.00 Å and 1 F at 1.99 Å, and lies 0.31 Å from a site of Si, which in the perfect crystal has 4 neighbours at a mean 1.61 Å. One F lies between the sites, with 1 Hf at 1.99 Å. One O lies between the sites, with 1 Si at 1.59 Å and 1 Hf at 1.99 Å. A site of O, which in the perfect crystal has 2 neighbours at a mean 1.61 Å, is empty, with 1 Hf at 1.39 Å and 1 Si at 1.88 Å from its middle. The host's other largest moves are O by 0.51 Å, O by 0.51 Å, O by 0.43 Å and Si by 0.34 Å.", "nearest_atoms_Å": ["O -0.36 1.09 -0.44", "F 0.01 -0.77 1.24", "Hf 0.54 -0.67 -0.68", "Si -0.37 1.91 0.93", "O -0.55 -2.03 -1.55", "O 2.15 -1.55 0.05", "O 1.61 0.02 -2.21", "O -0.91 3.38 0.45"]}, "Bader_charges_and_volumes_in_HSE06": "Hf +2.79 e and 11.0 Å³; F -0.79 e and 13.7 Å³; O -1.54 e and 16.6 Å³; the perfect host's O -1.68 e and 18.2 Å³; the perfect host's Si +3.35 e and 2.7 Å³", "elastic_dipole_eV": {"HSE06": [8.1, 16.2, 4.2, -0.3, 0.4, -2.5], "DD-r²SCAN": [8.9, 16.4, 4.6, -0.4, 0.3, -2.5], "r²SCAN": [9.0, 15.8, 4.8, -0.2, 0.3, -2.0]}, "relaxation_volume_Å3": {"HSE06": 49.5, "DD-r²SCAN": 46.1, "r²SCAN": 43.3}, "relaxation_volume_with_the_Fermi_level_at_the_conduction_band_Å3": {"HSE06": 32.6, "DD-r²SCAN": 25.4, "r²SCAN": 28.4}, "slopes_of_the_formation_energy": {"meV_per_%_of_biaxial_strain": {"(0 0 1)": {"HSE06": -237, "DD-r²SCAN": -245, "r²SCAN": -236}}, "meV_per_%_of_strain_under_uniaxial_stress": {"[1 0 0]": {"HSE06": -72, "DD-r²SCAN": -63, "r²SCAN": -60}, "[1 1 0]": {"HSE06": -110, "DD-r²SCAN": -100, "r²SCAN": -97}, "[0 1 0]": {"HSE06": -158, "DD-r²SCAN": -151, "r²SCAN": -139}}}}], "agreement_of_the_methods": "Each of the defect's volumes and slopes has 3 methods. Of the 6 that aren't close to zero, they agree on every sign, and their range is a median 12% of the largest size. With r²SCAN in a supercell of 288 sites with its own shape and k-point, the relaxation volume of the charge -1 is 46.9 Å³ against 43.3, which differs by 29% of the host's volume per atom. Its dipole's components change by up to 1.0 eV and its principal values by 1.1, of at most 16.3.", "series_in_HSE06": {"hydrostatic_pressure": {"volume_change_%": [-1.5, 0.0, 1.5], "pressure_GPa": [0.52, 0.0, -0.45], "band_gap_eV": [7.754, 7.702, 7.649], "charge_-1": {"change_in_formation_energy_meV": [148, 0, null], "mean_distance_from_Hf_to_its_4_nearest_O_Å": [1.977, 1.978, null], "mean_distance_from_F_to_its_1_nearest_Hf_Å": [1.992, 1.993, null]}}, "biaxial_strain_on_(0 0 1)": {"strain_%": [-2.0, -1.0, 0.0, 1.0, 2.0], "stress_GPa": [-1.82, -0.88, 0.0, 0.78, 1.53], "volume_change_per_unit_strain": 1.85, "band_gap_eV": [7.834, 7.768, 7.702, 7.633, 7.55], "rise_of_the_valence_top_beyond_its_mean_slope_meV": [-1, -1, 0, 4, 21], "charge_-1": {"change_in_formation_energy_meV": [470, 234, 0, null, null], "mean_distance_from_Hf_to_its_4_nearest_O_Å": [1.975, 1.977, 1.978, null, null], "mean_distance_from_F_to_its_1_nearest_Hf_Å": [1.995, 1.994, 1.993, null, null]}}, "uniaxial_stress_along_[1 0 0]_unless_another_is_named": {"strain_%": [-1.0, 0.0, 1.0], "stress_GPa": [-0.8, 0.0, 0.8], "volume_change_per_unit_strain": 0.89, "band_gap_eV": [7.733, 7.702, 7.657], "rise_of_the_valence_top_beyond_its_mean_slope_meV": [0, 0, 13], "charge_-1": {"change_in_formation_energy_meV": [72, 0, null], "mean_distance_from_Hf_to_its_4_nearest_O_Å": [1.978, 1.978, null], "mean_distance_from_F_to_its_1_nearest_Hf_Å": [1.993, 1.993, null]}}}, "run_times": ["HSE06 relaxation and search for lower states of the perfect supercell, in the DFT code (144 atoms): 24 s on one H200.", "HSE06 relaxation and search for lower states, in the DFT code (145 atoms): 29 s on one H100.", "HSE06 relaxations and searches for lower states under strain of the perfect supercell, in the DFT code (144 atoms): 37 s on one H100.", "HSE06 relaxations and searches for lower states under strain of the perfect supercell, in the DFT code, 3 runs (144 atoms): 38 to 68 s each on one H200.", "HSE06 relaxations and searches for lower states under strain, in the DFT code (145 atoms): 176 s on one H100.", "DD-r²SCAN relaxation and search for lower states of the perfect supercell, in the DFT code (144 atoms): 47 s on one H200.", "DD-r²SCAN relaxation and search for lower states, in the DFT code (145 atoms): 43 s on one H100.", "r²SCAN relaxation and search for lower states of the perfect supercell, in the DFT code (144 atoms): 97 s on 8 vCPUs (AMD EPYC).", "r²SCAN relaxation and search for lower states, in the DFT code (145 atoms): 163 s on 8 vCPUs (AMD EPYC 9755).", "r²SCAN relaxation and search for lower states of the perfect supercell, in the DFT code (288 atoms): 246 s on 16 vCPUs (AMD EPYC).", "r²SCAN relaxation and search for lower states, in the DFT code (289 atoms): 390 s on 16 vCPUs (Intel Xeon 6975P-C)."]}